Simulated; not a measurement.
{"material": "Pnma TiSi(001) on P-3m1 SnS₂(0001)", "family": "metals on semiconductors and insulators", "design": {"substrate": "SnS2", "film": "TiSi", "fit": 1}, "method": "One abrupt interface between two stoichiometric slabs in vacuum, at 0 K, with the film strained to the substrate. Indices are on the axes of each space group's standard setting. Each crystal was relaxed beforehand in r²SCAN+rVV10 in VASP. The learned potential PET-MAD ranked its faces and endings, and with D3 chose the arrangement, and but for magnetic metals and some other magnets set the film's thinning and inner displacements and each slab's far face, which DFT holds as they are. r²SCAN+rVV10 in our DFT code (PAW, 480 eV, dipole correction) relaxed up to 6 Å on each side of the interface, and the same atoms of each slab alone, for up to three pairs of endings. The values are those of the pair with the highest work of separation less the cost of its two cuts, which is the potential's less what the bare slabs gain in DFT. Band edges are those of the unstrained bulk crystals in HSE06, plus any spin–orbit shift from r²SCAN in VASP, lined up by the atoms' potentials in each slab's middle, and followed to the interface along any field there.", "check_against_measurements": {"summary": "The barriers were compared with published measurements on 249 pairs, whatever face was measured and with a pair's two barriers related by its measured gap, and were 0.45 eV off for electrons and 0.53 for holes (root mean square), with the largest misses on wide gaps. Their differences between two substrates under one metal beat predicting none, though for electrons only narrowly without the gaps of over 5 eV, but those between two metals on one substrate didn't: they were 0.44 eV off against 0.38, though 70% of those measured at 0.2 eV or more had the right sign. The works were compared with those of 62 pairs, mostly from liquid drops on ceramics or glass and then raised by 28% (the median by which the solid metals' calculated surface energies exceed their liquids' measured surface tensions), and were 0.76 J/m² too high on average, most of all on nitrides, SiC and diamond, and their differences were worse than predicting none (1.04 against 0.54 J/m²). The dipole is unchecked. Where two metals' barriers were calculated to differ by 0.65 eV or more, the measured difference was typically a third of that, so a ranking of metals is the calculation's, and may not hold in real contacts. The 25 electron barriers that were calculated at 0.6 eV or less, with 1.5 eV or more for holes, were 0.5 eV too low on average. About a fifth of the library was added after this comparison: most of its magnets, ordered alloys and semimetals, every crystal of over 24 atoms, and those with Pr, Nd or a noble gas. Eleven electron barriers with those metals, seven of them Cr's, were then 0.77 eV off, or 0.43 without Cr on BN, which was 2.2 eV too low. Three more were stopped unfinished.", "properties": {"electron barrier": {"bar": "missed, with an error in a change of substrate of 0.63 eV, against a bar of 0.40 and 1.31 for predicting no change", "least_change_taken_as_resolved": "0.65 eV"}, "hole barrier": {"bar": "missed, with an error in a change of substrate of 0.80 eV, against a bar of 0.40 and 1.71 for predicting no change", "least_change_taken_as_resolved": "0.8 eV"}}, "failed": {"a barrier's change between two metals on one substrate": "an error of 0.44 eV, against a bar of 0.40 and 0.38 for predicting no change", "work of separation": "an error in a change of 1.04 J/m², against a bar of 0.45 and 0.54 for predicting no change"}}, "known_limit": "Against measurements of liquid metals on crystals with a gap, this method's works of separation did worse than predicting no change. They are those of ideal, clean faces, and can be many times the measured ones, above all on diamond, SiC and nitrides.", "warnings": ["Nothing tests how far the two crystals would react in time, or whether this interface could be grown. Other faces, endings or oxygen contents can give very different values."], "substrate": {"formula": "SnS2", "space_group": "P-3m1", "lattice_lengths_A": [3.664, 3.664, 5.928], "face": "(0001)", "cells_in_the_ending": 1, "outer_planes_before_relaxing": "S, Sn at 1.5 Å, S at 2.9 Å", "on_the_relaxed_bare_face": "each element's outermost atom lies at a depth of 0.0 Å for S and 1.5 Å for Sn", "hse06_gap_eV": 2.28, "r2scan_rvv10_gap_without_spin_orbit_coupling_eV": 1.69, "spin_orbit_coupling_included": true, "bare_ionisation_energy_eV": 7.31, "bare_electron_affinity_eV": 5.03}, "film": {"formula": "TiSi", "space_group": "Pnma", "lattice_lengths_A": [6.5, 3.627, 4.988], "face": "(001)", "cells_in_the_ending": 1, "outer_planes_before_relaxing": "TiSi, TiSi at 1.2 Å, TiSi at 2.5 Å", "on_the_relaxed_bare_face": "each element's outermost atom lies at a depth of 0.0 Å for Si and 0.1 Å for Ti", "note": "The lattice lengths are the unstrained crystal's, and the bare levels the strained film's.", "bare_work_function_eV": 3.98}, "fit": "1 cell of TiSi(001) on 2 of SnS₂(0001), with [010] along [11-20], in 23.3 Å² and 44 atoms; the film is strained by +1.0% and −2.4% in the plane and +0.2% along its normal", "values": {"electron_barrier_eV": 0.44, "hole_barrier_eV": 1.85, "work_of_separation_J_per_m2": 1.6, "shortest_distance_across_A": 2.17, "interface_dipole_eV": -1.48}, "standard_errors": {}, "definitions": {"electron_barrier_eV": "The substrate's conduction edge less the Fermi level.", "hole_barrier_eV": "The Fermi level less the substrate's valence edge.", "work_of_separation_J_per_m2": "The energy to part the interface into two relaxed slabs, with the film still strained.", "shortest_distance_across_A": "The shortest distance between an atom of the substrate and one of the film.", "interface_dipole_eV": "How far joining raises the film's levels against the substrate's, from where a common vacuum level puts them."}, "search": ["the learned potential PET-MAD, with D3's dispersion, relaxed 32 placings, and has a work of separation of 1.92 J/m² for this one", "SnS₂ ends, before relaxing and in one cell of its face, in S, Sn at 1.5 Å, S at 2.9 Å", "TiSi ends, before relaxing and in one cell of its face, in TiSi, TiSi at 1.2 Å, TiSi at 2.5 Å"], "other_endings": [], "bonding": "shortest distance across 2.17 Å (Si–S, the film's atom first); contacts within 1.17 times their covalent radii and 0.7 Å of both atoms' shortest: Si–S 4.3 per nm² at 2.17 Å, Ti–S 17.2 per nm² at 2.43–2.53 Å", "structure": {"cell_A": [[3.664, 0.0, 0.0], [0.0, 6.346, 0.0], [0.0, 0.0, 48.0]], "symbols": "S Sn S S Sn S S Sn S S Sn S S Sn S S Sn S S Sn S S Sn S Ti Si Si Ti Ti Si Si Ti Ti Si Si Ti Ti Si Si Ti Ti Si Si Ti", "substrate_atoms": 24, "positions_from_the_learned_potential_A": [[1.83, 1.06, 7.1], [0.0, 0.0, 8.57], [3.66, 2.12, 10.03], [1.83, 1.06, 13.03], [0.0, 0.0, 14.49], [0.0, 2.12, 15.96], [1.83, 1.06, 18.96], [0.0, 0.0, 20.42], [0.0, 2.12, 21.88], [1.83, 0.94, 24.97], [3.66, 6.16, 26.38], [3.66, 1.98, 28.21], [0.0, 4.23, 7.1], [1.83, 3.18, 8.57], [1.83, 5.29, 10.03], [3.66, 4.23, 13.03], [1.83, 3.17, 14.49], [1.83, 5.29, 15.96], [3.66, 4.23, 18.96], [1.83, 3.17, 20.42], [1.83, 5.29, 21.88], [3.66, 4.22, 24.71], [1.83, 3.19, 26.18], [1.83, 5.55, 28.59], [1.83, 4.74, 40.8], [3.66, 0.06, 40.9], [3.66, 3.15, 39.95], [1.83, 1.36, 39.73], [3.66, 5.5, 38.44], [1.83, 3.72, 38.4], [1.83, 0.56, 37.32], [3.66, 2.34, 37.27], [1.83, 4.56, 35.98], [3.66, 6.34, 35.91], [3.66, 3.16, 34.84], [1.83, 1.4, 34.79], [3.66, 5.5, 33.52], [1.83, 3.74, 33.38], [1.83, 0.54, 32.4], [3.66, 2.3, 32.33], [1.83, 4.6, 30.87], [3.66, 6.32, 31.04], [3.66, 3.24, 29.95], [1.83, 1.31, 29.8]], "relaxed_positions_A": [[1.83, 1.06, 7.1], [0.0, 0.0, 8.57], [3.66, 2.12, 10.03], [1.83, 1.06, 13.03], [0.0, 0.0, 14.49], [0.0, 2.12, 15.96], [1.83, 1.06, 18.96], [0.0, 0.0, 20.42], [0.0, 2.12, 21.88], [1.83, 0.92, 24.97], [3.66, 6.15, 26.41], [3.66, 1.95, 28.21], [0.0, 4.23, 7.1], [1.83, 3.18, 8.57], [1.83, 5.29, 10.03], [3.66, 4.23, 13.03], [1.83, 3.17, 14.49], [1.83, 5.29, 15.96], [3.66, 4.23, 18.96], [1.83, 3.17, 20.42], [1.83, 5.29, 21.88], [3.66, 4.23, 24.7], [1.83, 3.16, 26.16], [1.83, 5.56, 28.56], [1.83, 4.76, 40.86], [3.66, 0.08, 40.95], [3.66, 3.16, 40.01], [1.83, 1.37, 39.79], [3.66, 5.51, 38.49], [1.83, 3.73, 38.46], [1.83, 0.58, 37.37], [3.66, 2.35, 37.33], [1.83, 4.58, 36.03], [3.66, 6.35, 35.97], [3.66, 3.18, 34.9], [1.83, 1.39, 34.82], [3.66, 5.52, 33.55], [1.83, 3.74, 33.41], [1.83, 0.54, 32.41], [3.66, 2.3, 32.36], [1.83, 4.59, 30.9], [3.66, 6.34, 31.03], [3.66, 3.24, 29.96], [1.83, 1.31, 29.8]], "largest_force_eV_per_A": 0.023}, "run_times": ["structure search with the learned potential PET-MAD and D3 (44 atoms): 89 s on 16 vCPUs (AMD EPYC).", "r²SCAN+rVV10 potentials and edges of a bulk crystal in our DFT code (3 atoms): 4 s on 16 vCPUs (AMD EPYC).", "HSE06 band edges of a bulk crystal in our DFT code (3 atoms): 7 s on 16 vCPUs (Intel Xeon).", "r²SCAN+rVV10 relaxation of a slab in our DFT code, 3 runs (20 to 44 atoms): 24 to 111 s each on 16 vCPUs (AMD EPYC, Intel Xeon).", "r²SCAN+rVV10 single point of a slab in our DFT code, 3 runs (20 to 44 atoms): 25 to 75 s each on 16 vCPUs (AMD EPYC, Intel Xeon)."]}